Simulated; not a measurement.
{"property": "local vibrational modes of a defect", "host": "zinc-blende GaAs", "formula": "GaAs", "defect": "Ga on a site of As paired with S on a site of As", "symbol": "Ga_As–S_As", "charge": "-1", "space_group_of_the_host": "F-43m", "series": ["Local modes of S on a site of As paired with another defect, in zinc-blende GaAs", "Local modes of Ga_As–S_As in zinc-blende GaAs, by charge", "Local modes of Ga_As–S_As(-1) across hosts"], "method": "Every value is calculated by DFT, and not measured, in the plane-wave PAW program VASP 6.6.1, and is in the meta-GGA r²SCAN unless it's under another method's name. The cell has 64 sites, on the lattice of r²SCAN in our DFT code, with a shifted 2×2×2 k-mesh, a cutoff of 500 eV and the PAW files As_GW, Ga_d_GW and S_GW. Its charge has a uniform background, and its forces no correction for that. Each run began with a rough one in PBEsol, from neutral atoms, whose mismatch in charge can set off a BRMIX warning there. The form and spin that it starts from were the lowest at this charge in HSE06, in a search of many sites, shapes and spins in our DFT code, on an earlier build, in which this charge is stable for some Fermi levels. That leaves out states whose carrier spreads into the host's bands. Such a search misses a lower form in about 4% of cases. r²SCAN relaxed that start, and moved the light atom (S#1) by ±0.02 Å along three axes. The other force constants began as the perfect supercell's in r²SCAN, with guessed springs for new bonds. Those that a local mode needs were then calculated, by further moves along it, until at least 95% of it lay along calculated moves. That analysis is by our own code. To compare methods, r²SCAN, the screened hybrid HSE06 and the GGAs PBEsol and RPBE were each set to relax the defect in a cell of 64 sites with one k-point, and to move one light atom there along its stiffest axis. All keep that one lattice. Each method's own would change its values. There is no dispersion term, spin–orbit coupling, temperature or zero-point expansion of the lattice.", "lab_check": "For modes of heavier atoms, r²SCAN passed a check against 45 measured lines in semiconductors, with none in an oxide. It found no mode for one. Its harmonic values of the rest were 2.0% off on average and 9% at worst, and its changes between defects in one host were 8% off, with the right sign in 269 of the 270 that were over 3%. HSE06 was about 2% off, and PBEsol and RPBE 3 to 4% too low. Over both H and heavier atoms, 45 isotope shifts were 4.6% off. Most of the measured lines were read in abstracts, reviews and tables, and no mode in a gap of the host's bands was among them.", "known_error": "No larger cell was tried in this host. In silicon, a cell of this size with this k-mesh mostly gave wavenumbers up to 3% lower than one of 216 sites, and another structure for H beside Pt or Ag. Harder PAW files at 950 eV changed 115 defects' modes by 0.5% on average and 7% at most. Moving every atom changed three defects' by at most 0.2%. A mode near a band's edge can count as local in one cell and not in another, and one can be missed if it's weakly localised, above all in a gap, or if it lies mostly on a displaced neighbour. Under 1,000 cm⁻¹ HSE06's values, which come from its forces, are now and then rough. ", "definitions": "A local mode here lies outside the perfect crystal's phonon bands (over 1% above their top, or in a gap and 2.5% clear of them), and has at least 30% of its kinetic energy on the light atoms and their neighbours. The defect's other atoms may have modes of their own, which are given apart, and only where they were calculated and lie over 2% above the bands. The point group is that of the atoms within about 3 Å of the defect, to 0.05 Å. Modes that it makes degenerate are given as one, at their mean, since the cell's shape and its k-points can split them, and can lower the point group too. Wavenumbers are harmonic unless they're called anharmonic, and are for each element's commonest isotope. Whether a mode shows in infrared absorption or Raman scattering isn't calculated. A light atom's force constants and own wavenumbers are with every other atom held, along its three principal axes, and aren't lines of a spectrum. Its quartiles are those of the wavenumbers among which its kinetic energy along that axis is shared once all atoms move. Inside the host's bands these are rough, since they rest mostly on the perfect crystal's force constants, and are no sharp lines. A small v is a vacancy.", "structure_in_r²SCAN": {"shape": "One Ga lies on a 4-fold site of As, with 4 Ga at 2.35 to 2.38 Å. One S lies on a 4-fold site of As, with 4 Ga at 2.43 to 2.58 Å. Those two atoms are 4.07 Å apart.", "point_group": "Cs", "atoms_Å": {"S#1": "0.000 0.000 0.000", "Ga#2": "-1.390 -1.390 -1.428", "Ga#3": "1.475 -1.386 1.425", "Ga#4": "-1.386 1.476 1.425", "Ga#5": "1.540 1.541 -1.385", "Ga#6": "2.878 2.878 0.027"}, "largest_force_left_eV/Å": 0.008}, "electrons_in_r²SCAN": {"net_spin_μB": 0, "least_gap_within_one_spin_at_the_k_point_eV": 1.17, "energies_of_other_net_spins_above_it_unrelaxed_with_64_sites_and_one_k_point_eV": {"2 μB": 1.25}}, "top_of_the_host's_phonon_bands_in_r²SCAN": "285 cm⁻¹, from the force constants of a perfect cell of 216 sites. Those lack the long-range field of the longest longitudinal optical waves, which may lie higher, or in a gap. Without that field a gap among the optical bands can also close, and a mode in it then isn't listed.", "local_modes": "In r²SCAN none was found about S#1, whose motion is shared among the host's own modes, or only weakly localised.", "modes_above_the_bands_on_the_defect's_other_atoms": [{"r²SCAN_wavenumber_cm⁻¹": 298, "atom_with_the_largest_share": "Ga (39%), 4.1 Å from the nearest light atom, with Ga at 2.35 Å, Ga at 2.35 Å, Ga at 2.36 Å and Ga at 2.38 Å"}], "light_atoms_in_r²SCAN": [{"atom": "S#1", "neighbours_Å": {"Ga#2": 2.43, "Ga#3": 2.475, "Ga#4": 2.476, "Ga#5": 2.582}, "principal_axes": [{"axis": "0.55 0.54 0.64", "force_constant_eV/Å²": 7.5, "own_wavenumber_cm⁻¹": 252, "quartiles_cm⁻¹": [250, 260, 280]}, {"axis": "0.71 -0.71 0.00", "force_constant_eV/Å²": 6.59, "own_wavenumber_cm⁻¹": 237, "quartiles_cm⁻¹": [230, 240, 260]}, {"axis": "-0.45 -0.45 0.77", "force_constant_eV/Å²": 5.24, "own_wavenumber_cm⁻¹": 211, "quartiles_cm⁻¹": [200, 220, 220]}]}], "own_wavenumber_of_S#1_along_its_stiffest_axis": {"by_method_with_64_sites_and_one_k_point_cm⁻¹": {"r²SCAN": 252, "HSE06": 255, "PBEsol": 246, "RPBE": 254}, "methods'_range_as_%_of_their_mean": 3.8}, "bonds_by_method_with_64_sites_and_one_k_point_Å": {"mean from S#1 to Ga#2, Ga#3 and Ga#4": {"r²SCAN": 2.459, "HSE06": 2.456, "PBEsol": 2.453, "RPBE": 2.455}}, "host_crystal": {"primitive_cell_Å": ["2.8340 -2.8341 0.0000", "-2.8340 0.0000 -2.8340", "2.8340 2.8341 0.0000"], "supercell_matrices": {"64 sites": [[2, 4, 2], [2, 0, 2], [2, 0, -2]]}}, "run_times": ["r²SCAN relaxation, force constants and local modes, in VASP, in the small cell, on a 2×2×2 k-mesh (64 atoms): 3,450 s on 32 vCPUs (AMD EPYC).", "r²SCAN relaxation and displacements, in VASP, in the small cell (64 atoms): 687 s on 16 vCPUs (AMD EPYC).", "HSE06 relaxation and displacements, in VASP, in the small cell (64 atoms): 1,003 s on 32 vCPUs (AMD EPYC).", "PBEsol relaxation and displacements, in VASP, in the small cell (64 atoms): 380 s on 16 vCPUs (AMD EPYC).", "RPBE relaxation and displacements, in VASP, in the small cell (64 atoms): 481 s on 16 vCPUs (AMD EPYC).", "r²SCAN single point at another spin, in VASP, in the small cell (64 atoms): 169 s on 32 vCPUs (AMD EPYC)."]}